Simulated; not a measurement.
{"formula": "TiPd2Pt3", "space_group": "Cmmm", "property": "Bader charges", "method": {"name": "r²SCAN, with Bader's analysis of the density", "program": "our DFT code", "known_error": "In our tests on over 100 crystals, our DFT code's and VASP's mean charges of an element differed by 0.01 e in the median, and by about 0.3 e at most, in perchlorates, where our DFT code's match a calculation with all the electrons."}, "notes": ["Sites are numbered by element in the order of the structure's list, and are given only where an element's atoms differ by 0.05 e or more.", "A Bader charge is not an oxidation state: in a salt it's usually smaller, and in an alloy it also counts how the atoms share the space.", "Our own script averages the atoms' charges, and gives any maximum of the density on a bond between two like atoms of a non-metal or metalloid to those atoms.", "Electrons between the atoms, as in an electride, count as an atom's unless the density has a maximum there.", "The values leave out spin–orbit coupling."], "structure": {"cell": {"a": 3.901, "b": 11.664, "c": 3.955}, "sites": [["Ti", "2a", 0, 0, 0], ["Pd", "4i", 0, 0.3387, 0], ["Pt", "2c", 0.5, 0, 0.5], ["Pt", "4j", 0, 0.164, 0.5]], "relaxed_in": "r²SCAN", "starting_structure": "a guess, made by putting other elements into another crystal's structure, and relaxing or resizing it with learned potentials"}, "values": {"mean_charges_e": {"Ti": 1.69, "Pd": -0.11, "Pt": -0.49}, "charges_of_unlike_sites_e": {"Pt1": -0.56, "Pt2": -0.45}, "mean_basin_volumes_Å3": {"Ti": 8.9, "Pd": 14.7, "Pt": 17.2}}, "ground_state": {"method": "r²SCAN", "program": "our DFT code", "energy_above_hull_meV_per_atom": 0, "magnetic_order": "none"}, "run_times": {"this_property": ["Our DFT code, r²SCAN single point with Bader charges (6 atoms, 972 k-points): 25 s on 4 vCPUs (AMD EPYC)."]}}